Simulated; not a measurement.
{"fragment": "SiH3", "formula": "SiH3", "covered_by": "F*, about 14.4 a nm²", "face": "CsCl-type RuSi(110)", "about": "Part of a network of reactions for the thermal atomic layer deposition of RuSi on itself. The slab was cut from the crystal at rev-vdW-DF2's lattice (a = 2.931 Å), and is 6.3 Å thick, with its lowest 50% of atoms held and Ru and Si outermost. In rev-vdW-DF2 it had the lowest surface energy of 8 endings of 5 low-index faces that aren't polar, each in its smallest cell, at chemical potentials midway between those of the film's equilibria with its two neighbouring solids. In rev-vdW-DF2's tests of this slab with Cl, CO and an adatom, a finer k-mesh than the energies' moved an energy of adsorption by up to 0.03 eV (1.5%), a wider cell (where the site was the same) by 0.02 eV (1.1%), and more held layers by 0.04 eV (2.2%), where the percentages are of those energies' mean size. The film is taken to be this form of the crystal, though it may grow in another, or be amorphous.", "method": "Plane-wave PAW DFT. rev-vdW-DF2 made the structures and vibrations, from starts that learned potentials proposed, and r²SCAN+rVV10, optB88-vdW and RPBE are single points on those structures. optB88-vdW is close kin to rev-vdW-DF2, so their agreement shows little. RPBE has no dispersion, so it binds large fragments too weakly, to the slab and to each other. A star marks what is adsorbed. Energies are electronic, with no zero-point energy unless they say so. PET-MAD ran with D3 dispersion.", "no_result": "In DFT no start left it on the surface with the layer and the slab whole, and with no bond to a spectator that would count here as another species. That doesn't show that it can't bind.", "run_times": ["a search for a fragment's layers with the learned potential PET-MAD (84 atoms): 1,757 s on 16 vCPUs (AMD EPYC).", "anneals by molecular dynamics, and relaxations with a learned potential, and not DFT (78 atoms): 114 s on one shared H100.", "relaxations with a learned potential, and not DFT, 2 runs (78 to 82 atoms): 2 s each on one shared H100.", "rev-vdW-DF2 relaxation of a slab, 8 runs (78 to 82 atoms): 73 to 408 s each on 16 vCPUs (AMD EPYC, Intel Xeon).", "rev-vdW-DF2 single point on a slab, with a search for lower electronic states, 2 runs (78 atoms): 32 to 235 s each on 16 vCPUs (AMD EPYC, Intel Xeon).", "a search for a fragment's poses with the learned potential PET-MAD (68 atoms): 108 s on 16 vCPUs (AMD EPYC).", "a search for a fragment's poses among spectators with the learned potential PET-MAD (82 atoms): 1,022 s on 16 vCPUs (Intel Xeon).", "r²SCAN+rVV10 single point on a slab, with a search for lower electronic states (78 atoms): 143 s on 16 vCPUs (AMD EPYC).", "optB88-vdW single point on a slab, with a search for lower electronic states (78 atoms): 43 s on 16 vCPUs (AMD EPYC).", "RPBE single point on a slab, with a search for lower electronic states (78 atoms): 24 s on 16 vCPUs (AMD EPYC)."]}